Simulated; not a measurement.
{"series": "Covers on the 0.59 nm (001) film of NbAs (TaAs type) whose faces are the two unlike sides of one cut, with the upper ending in Nb", "what_changes": "the element on its upper face, at 8.3 atoms per nm²", "about": "These values are gathered from the members' own records, and the series may have further members that aren't given here. A pair of members is compared in the methods that have both. The methods disagree on it if two put it in opposite orders, each by more than any stated margin, and it's otherwise too close to tell if one is within that margin. Signs are counted likewise. A percentage is null where the mean size is within the margin. Agreement between methods doesn't show that they're right.", "quantities": [{"quantity": "the change in the ballistic conductance along [010], in % of the bare film's", "methods_and_checks": ["Plane-wave DFT in VASP, for perfect, free-standing cuts through the crystal, relaxed in r²SCAN, and scaled to each other method's lattice. The cover has one atom in each repeat of the bare film, or 8.3 per nm². It's perfectly ordered, so it changes the bands but scatters nothing. Its atoms lie 3.5 Å apart, in rows that are 3.5 Å apart and run at 0° to [010] and 90° to [100]. PBEsol+SOC has spin–orbit coupling. Sizes are nominal. The ballistic conductance counts the open channels at 300 K, and isn't a resistivity. It hasn't been checked against measurements."], "members": [{"member": "Cl", "note": "Of the bare film. It has moments in r²SCAN, unlike the bulk in these runs. r²SCAN tends to overestimate a metal's moments, so they may be too large or spurious.", "r²SCAN": -21.0, "PBEsol": -56.0, "RPBE": -45.0}, {"member": "F", "note": "It has moments in r²SCAN, unlike the bulk in these runs. r²SCAN tends to overestimate a metal's moments, so they may be too large or spurious. The methods differ by over half on the largest moment, which is part of their spread.", "r²SCAN": -34.0, "PBEsol": -61.0, "RPBE": -49.0}, {"member": "H", "note": "It has moments in r²SCAN, unlike the bulk in these runs. r²SCAN tends to overestimate a metal's moments, so they may be too large or spurious. The methods differ by over half on the largest moment, which is part of their spread. In r²SCAN the conductance changes by over half within 0.1 eV of the chemical potential, so a small error in the levels would move it much.", "r²SCAN": -27.0, "PBEsol": -37.0, "RPBE": -25.0}, {"member": "N", "note": "Of the bare film. It has moments in r²SCAN, unlike the bulk in these runs. r²SCAN tends to overestimate a metal's moments, so they may be too large or spurious.", "r²SCAN": 123.0, "PBEsol": 25.0, "RPBE": 65.0}, {"member": "O", "note": "Of the bare film. It has moments in r²SCAN, unlike the bulk in these runs. r²SCAN tends to overestimate a metal's moments, so they may be too large or spurious.", "r²SCAN": 31.0, "PBEsol": -16.0, "RPBE": 6.0}], "agreement": {"margin": 3.0, "all methods": {"on_each_member's_sign": {"agree": 4, "disagree": 1}, "on_each_pair's_order": {"agree": 9, "disagree": 1}}, "PBEsol against r²SCAN": {"on_each_member's_sign": {"agree": 4, "disagree": 1}, "on_each_pair's_order": {"agree": 9, "disagree": 1}, "mean_difference": -43.4, "mean_absolute_difference_as_percent_of_the_mean_size": 91.9, "mean_absolute_difference_in_changes_between_members_as_percent_of_their_mean_size": 52.7}, "RPBE against r²SCAN": {"on_each_member's_sign": {"agree": 5, "disagree": 0}, "on_each_pair's_order": {"agree": 9, "disagree": 1}, "mean_difference": -24.0, "mean_absolute_difference_as_percent_of_the_mean_size": 52.5, "mean_absolute_difference_in_changes_between_members_as_percent_of_their_mean_size": 34.9}}}, {"quantity": "the change in the ballistic conductance along [100], in % of the bare film's", "methods_and_checks": ["Plane-wave DFT in VASP, for perfect, free-standing cuts through the crystal, relaxed in r²SCAN, and scaled to each other method's lattice. The cover has one atom in each repeat of the bare film, or 8.3 per nm². It's perfectly ordered, so it changes the bands but scatters nothing. Its atoms lie 3.5 Å apart, in rows that are 3.5 Å apart and run at 0° to [010] and 90° to [100]. PBEsol+SOC has spin–orbit coupling. Sizes are nominal. The ballistic conductance counts the open channels at 300 K, and isn't a resistivity. It hasn't been checked against measurements."], "members": [{"member": "Cl", "note": "Of the bare film. It has moments in r²SCAN, unlike the bulk in these runs. r²SCAN tends to overestimate a metal's moments, so they may be too large or spurious.", "r²SCAN": 130.0, "PBEsol": 36.0, "RPBE": 86.0}, {"member": "F", "note": "It has moments in r²SCAN, unlike the bulk in these runs. r²SCAN tends to overestimate a metal's moments, so they may be too large or spurious. The methods differ by over half on the largest moment, which is part of their spread.", "r²SCAN": 13.0, "PBEsol": 42.0, "RPBE": 97.0}, {"member": "H", "note": "It has moments in r²SCAN, unlike the bulk in these runs. r²SCAN tends to overestimate a metal's moments, so they may be too large or spurious. The methods differ by over half on the largest moment, which is part of their spread. In r²SCAN the conductance changes by over half within 0.1 eV of the chemical potential, so a small error in the levels would move it much.", "r²SCAN": 0.0, "PBEsol": 23.0, "RPBE": 26.0}, {"member": "N", "note": "Of the bare film. It has moments in r²SCAN, unlike the bulk in these runs. r²SCAN tends to overestimate a metal's moments, so they may be too large or spurious.", "r²SCAN": 121.0, "PBEsol": 34.0, "RPBE": 88.0}, {"member": "O", "note": "Of the bare film. It has moments in r²SCAN, unlike the bulk in these runs. r²SCAN tends to overestimate a metal's moments, so they may be too large or spurious.", "r²SCAN": 19.0, "PBEsol": -25.0, "RPBE": 4.0}], "agreement": {"margin": 3.0, "all methods": {"on_each_member's_sign": {"agree": 3, "disagree": 1, "too_close_to_tell": 1}, "on_each_pair's_order": {"agree": 5, "disagree": 4, "too_close_to_tell": 1}}, "PBEsol against r²SCAN": {"on_each_member's_sign": {"agree": 3, "disagree": 1, "too_close_to_tell": 1}, "on_each_pair's_order": {"agree": 5, "disagree": 4, "too_close_to_tell": 1}, "mean_difference": -34.6, "mean_absolute_difference_as_percent_of_the_mean_size": 97.9, "mean_absolute_difference_in_changes_between_members_as_percent_of_their_mean_size": 96.7}, "RPBE against r²SCAN": {"on_each_member's_sign": {"agree": 4, "disagree": 0, "too_close_to_tell": 1}, "on_each_pair's_order": {"agree": 5, "disagree": 4, "too_close_to_tell": 1}, "mean_difference": 3.6, "mean_absolute_difference_as_percent_of_the_mean_size": 71.4, "mean_absolute_difference_in_changes_between_members_as_percent_of_their_mean_size": 85.6}}}]}